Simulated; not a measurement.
{"material": "R3m KBrO₃(11-20) on P-3m1 CaCd₂P₂(0001)", "family": "junctions of semiconductors and insulators", "design": {"substrate": "CaCd2P2", "film": "KBrO3", "fit": 1}, "method": "One abrupt interface between two stoichiometric slabs in vacuum, at 0 K, with the film strained to the substrate. Indices are on the axes of each space group's standard setting. Each crystal was relaxed beforehand in r²SCAN+rVV10 in VASP. The learned potential PET-MAD ranked its faces and endings, and with D3 chose the arrangement, and but for magnetic metals and some other magnets set the film's thinning and inner displacements and each slab's far face, which DFT holds as they are. r²SCAN+rVV10 in our DFT code (PAW, 480 eV, dipole correction) relaxed up to 6 Å on each side of the interface, and the same atoms of each slab alone, for up to three pairs of endings. The values are those of the pair with the highest work of separation less the cost of its two cuts, which is the potential's less what the bare slabs gain in DFT. Band edges are those of the unstrained bulk crystals in HSE06, plus any spin–orbit shift from r²SCAN in VASP, lined up by the atoms' potentials in each slab's middle, and followed to the interface along any field there.", "check_against_measurements": {"summary": "The valence offsets were compared with published measurements on 103 pairs, whatever face was measured, and the conduction offsets on 40, many of them derived from measured gaps. They were 0.91 and 0.93 eV off (root mean square). Half of the valence offsets were within 0.38 eV, but 19 missed by over 1 eV, and the worst by 3.9 eV. Sorted afterwards, those with a face that is said to be made neutral by a partly filled plane, or with a warning of a field, did no better than predicting no change, and those with a gap of over 6 eV were about 1.2 eV off. The work and the dipole are unchecked. About a fifth of the library was added after this comparison: most of its magnets, ordered alloys and semimetals, every crystal of over 24 atoms, and those with Pr, Nd or a noble gas.", "properties": {"valence offset": {"bar": "missed, with a mean error in a change of 0.92 eV, against a bar of 0.35 and 1.76 for predicting no change", "least_change_taken_as_resolved": "0.95 eV"}, "conduction offset": {"bar": "missed, with a mean error in a change of 0.70 eV, against a bar of 0.35 and 1.42 for predicting no change", "least_change_taken_as_resolved": "0.95 eV"}}}, "warnings": ["Nothing tests how far the two crystals would react in time, or whether this interface could be grown. Other faces, endings or oxygen contents can give very different values."], "caution": "Some of these results are doubtful; see the notes after them.", "substrate": {"formula": "CaCd2P2", "space_group": "P-3m1", "lattice_lengths_A": [4.277, 4.277, 7.011], "face": "(0001)", "cells_in_the_ending": 1, "outer_planes_before_relaxing": "Cd, P at 0.9 Å, Ca at 2.5 Å", "on_the_relaxed_bare_face": "each element's outermost atom lies at a depth of 0.0 Å for Cd, 0.6 Å for P and 2.3 Å for Ca", "hse06_gap_eV": 1.62, "r2scan_rvv10_gap_without_spin_orbit_coupling_eV": 1.33, "spin_orbit_coupling_included": true, "bare_ionisation_energy_eV": 4.38, "bare_electron_affinity_eV": 2.76}, "film": {"formula": "KBrO3", "space_group": "R3m", "lattice_lengths_A": [5.903, 5.903, 7.981], "face": "(11-20)", "cells_in_the_ending": 1, "outer_planes_before_relaxing": "O, KBrO at 1.3 Å, O at 2.6 Å, O at 3.0 Å", "on_the_relaxed_bare_face": "each element's outermost atom lies at a depth of 0.0 Å for O, 0.9 Å for Br and 1.2 Å for K", "note": "The lattice lengths are the unstrained crystal's, and the bare levels the strained film's.", "hse06_gap_eV": 4.78, "r2scan_rvv10_gap_without_spin_orbit_coupling_eV": 3.89, "spin_orbit_coupling_included": true, "bare_ionisation_energy_eV": 7.29, "bare_electron_affinity_eV": 2.5}, "fit": "3 cells of KBrO₃(11-20) on 5 of CaCd₂P₂(0001), with [1-10-1] along [11-20], in 79.2 Å² and 205 atoms; the film is strained by −0.3% and −2.6% in the plane and +1.1% along its normal", "values": {"valence_offset_eV": -3.6, "conduction_offset_eV": -0.43, "work_of_separation_J_per_m2": 0.39, "shortest_distance_across_A": 2.38, "interface_dipole_eV": -0.69, "alignment": "staggered (type II), with the lower conduction edge in KBrO₃ and the higher valence edge in CaCd₂P₂"}, "standard_errors": {}, "definitions": {"valence_offset_eV": "The film's valence edge less the substrate's.", "conduction_offset_eV": "The film's conduction edge less the substrate's.", "work_of_separation_J_per_m2": "The energy to part the interface into two relaxed slabs, with the film still strained.", "shortest_distance_across_A": "The shortest distance between an atom of the substrate and one of the film.", "interface_dipole_eV": "How far joining raises the film's levels against the substrate's, from where a common vacuum level puts them."}, "search": ["the learned potential PET-MAD, with D3's dispersion, relaxed 32 placings, and has a work of separation of 0.57 J/m² for this one", "CaCd₂P₂ ends, before relaxing and in one cell of its face, in Cd, P at 0.9 Å, Ca at 2.5 Å", "KBrO₃ ends, before relaxing and in one cell of its face, in O, KBrO at 1.3 Å, O at 2.6 Å, O at 3.0 Å"], "other_endings": [], "bonding": "shortest distance across 2.38 Å (O–Cd, the film's atom first); contacts within 1.17 times their covalent radii and 0.7 Å of both atoms' shortest: O–Cd 2.5 per nm² at 2.38–2.45 Å, K–Cd 1.3 per nm² at 3.76 Å", "structure": {"cell_A": [[4.277, 0.0, 0.0], [-2.139, 18.522, 0.0], [0.0, 0.0, 61.44]], "symbols": "Cd P Ca P Cd Cd P Ca P Cd Cd P Ca P Cd Cd P Ca P Cd Cd P Ca P Cd Cd P Ca P Cd Cd P Ca P Cd Cd P Ca P Cd Cd P Ca P Cd Cd P Ca P Cd Cd P Ca P Cd Cd P Ca P Cd Cd P Ca P Cd Cd P Ca P Cd Cd P Ca P Cd Cd P Ca P Cd Cd P Ca P Cd Cd P Ca P Cd Cd P Ca P Cd Cd P Ca P Cd O K Br O O O K Br O O O K Br O O O K Br O O O K Br O O O K Br O O O K Br O O O K Br O O O K Br O O O K Br O O O K Br O O O K Br O O O K Br O O O K Br O O O K Br O O O K Br O O O K Br O O O K Br O O O K Br O O O K Br O O O K Br O O", "substrate_atoms": 100, "positions_from_the_learned_potential_A": [[2.14, 1.24, 6.73], [-0.0, 2.47, 7.27], [0.0, 0.0, 9.05], [2.14, 1.24, 10.71], [-0.0, 2.47, 11.55], [2.14, 1.23, 13.48], [-0.0, 2.47, 14.34], [0.0, 0.0, 16.02], [2.14, 1.23, 17.7], [-0.0, 2.47, 18.56], [2.14, 1.23, 20.49], [-0.0, 2.47, 21.35], [0.0, 0.0, 23.03], [2.14, 1.23, 24.71], [-0.0, 2.47, 25.57], [2.14, 1.23, 27.5], [0.0, 2.47, 28.3], [-2.12, 18.52, 30.02], [2.14, 1.27, 31.62], [0.02, 2.46, 32.37], [-0.0, 4.94, 6.73], [2.13, 6.18, 7.27], [2.14, 3.71, 9.05], [0.0, 4.94, 10.71], [2.14, 6.17, 11.55], [-0.0, 4.94, 13.48], [2.14, 6.17, 14.34], [2.14, 3.7, 16.02], [-0.0, 4.94, 17.7], [2.14, 6.17, 18.56], [-0.0, 4.94, 20.49], [2.14, 6.17, 21.35], [2.14, 3.7, 23.03], [-0.0, 4.94, 24.71], [2.14, 6.17, 25.57], [-0.0, 4.94, 27.5], [2.14, 6.17, 28.31], [2.15, 3.72, 30.04], [0.02, 4.93, 31.75], [2.16, 6.17, 32.42], [2.14, 8.65, 6.73], [-0.0, 9.88, 7.27], [0.0, 7.41, 9.05], [2.14, 8.64, 10.71], [-0.0, 9.88, 11.55], [2.14, 8.64, 13.48], [-0.0, 9.88, 14.34], [-0.0, 7.41, 16.02], [2.14, 8.64, 17.7], [-0.0, 9.88, 18.56], [2.14, 8.64, 20.49], [-0.0, 9.88, 21.35], [-0.0, 7.41, 23.03], [2.14, 8.64, 24.71], [-0.0, 9.88, 25.57], [2.14, 8.64, 27.5], [-0.01, 9.87, 28.3], [-0.0, 7.36, 30.03], [2.11, 8.64, 31.7], [-0.03, 9.85, 32.27], [-0.0, 12.35, 6.73], [2.13, 13.58, 7.27], [2.14, 11.12, 9.05], [0.0, 12.35, 10.71], [2.14, 13.58, 11.55], [-0.0, 12.35, 13.48], [2.14, 13.58, 14.34], [2.14, 11.11, 16.02], [-0.0, 12.35, 17.7], [2.14, 13.58, 18.56], [-0.0, 12.35, 20.49], [2.14, 13.58, 21.35], [2.14, 11.11, 23.03], [-0.0, 12.35, 24.71], [2.14, 13.58, 25.57], [-0.0, 12.35, 27.5], [2.14, 13.59, 28.31], [2.12, 11.14, 29.98], [-0.04, 12.31, 31.65], [2.11, 13.52, 32.42], [2.14, 16.05, 6.73], [-0.0, 17.29, 7.27], [0.0, 14.82, 9.05], [2.14, 16.05, 10.71], [-0.0, 17.29, 11.55], [2.14, 16.05, 13.48], [-0.0, 17.29, 14.34], [-0.0, 14.82, 16.02], [2.14, 16.05, 17.7], [-0.0, 17.29, 18.56], [2.14, 16.05, 20.49], [-0.0, 17.29, 21.35], [-0.0, 14.82, 23.03], [2.14, 16.05, 24.71], [-0.0, 17.29, 25.57], [2.14, 16.05, 27.5], [0.0, 17.28, 28.32], [0.01, 14.82, 30.1], [2.2, 16.05, 31.85], [0.08, 17.35, 32.41], [1.67, 12.6, 54.71], [-0.49, 11.23, 53.48], [1.49, 13.98, 53.81], [-1.27, 14.64, 53.68], [1.18, 13.37, 52.28], [0.87, 16.36, 51.94], [-0.87, 14.42, 50.67], [1.72, 11.21, 50.63], [-0.94, 11.61, 50.63], [0.84, 16.38, 49.31], [1.2, 13.3, 48.96], [-0.52, 11.34, 47.64], [1.36, 14.32, 47.64], [-1.29, 14.7, 47.64], [1.2, 13.3, 46.33], [0.84, 16.38, 45.98], [-0.87, 14.42, 44.66], [1.71, 11.23, 44.66], [-0.94, 11.62, 44.66], [0.84, 16.38, 43.34], [1.2, 13.3, 42.99], [-0.52, 11.34, 41.68], [1.36, 14.32, 41.68], [-1.29, 14.7, 41.68], [1.2, 13.3, 40.36], [0.84, 16.38, 40.01], [-0.88, 14.4, 38.83], [1.69, 11.23, 38.7], [-0.96, 11.61, 38.67], [0.81, 16.36, 37.39], [1.13, 13.38, 37.12], [-0.53, 11.3, 35.9], [1.49, 14.13, 35.7], [-1.21, 14.62, 35.86], [1.62, 12.83, 34.64], [2.39, 6.43, 54.71], [0.22, 5.05, 53.48], [2.2, 7.81, 53.81], [-0.55, 8.47, 53.68], [1.9, 7.2, 52.28], [1.58, 10.19, 51.94], [-0.16, 8.25, 50.67], [2.43, 5.04, 50.63], [-0.23, 5.44, 50.63], [1.56, 10.21, 49.31], [1.91, 7.12, 48.96], [0.2, 5.16, 47.64], [2.07, 8.15, 47.64], [-0.58, 8.53, 47.64], [1.91, 7.12, 46.33], [1.56, 10.21, 45.98], [-0.16, 8.25, 44.66], [2.43, 5.06, 44.66], [-0.22, 5.44, 44.66], [1.56, 10.21, 43.34], [1.91, 7.12, 42.99], [0.2, 5.16, 41.68], [2.07, 8.15, 41.68], [-0.58, 8.53, 41.68], [1.91, 7.12, 40.36], [1.56, 10.21, 40.01], [-0.17, 8.25, 38.76], [2.39, 5.03, 38.67], [-0.26, 5.41, 38.6], [1.54, 10.23, 37.36], [1.89, 7.33, 37.05], [0.15, 4.85, 35.77], [2.14, 7.85, 35.51], [-0.63, 8.52, 35.48], [2.3, 6.35, 34.72], [3.1, 0.25, 54.71], [-1.2, 17.4, 53.48], [2.92, 1.63, 53.81], [0.16, 2.29, 53.68], [2.61, 1.03, 52.28], [2.3, 4.01, 51.94], [0.56, 2.07, 50.67], [1.0, 17.39, 50.63], [-1.66, 17.78, 50.63], [2.27, 4.04, 49.31], [2.63, 0.95, 48.96], [-1.23, 17.51, 47.64], [2.78, 1.97, 47.64], [0.13, 2.36, 47.64], [2.63, 0.95, 46.33], [2.27, 4.04, 45.98], [0.55, 2.08, 44.66], [1.0, 17.41, 44.66], [-1.65, 17.79, 44.66], [2.27, 4.04, 43.34], [2.63, 0.95, 42.99], [-1.23, 17.51, 41.68], [2.78, 1.97, 41.68], [0.13, 2.36, 41.68], [2.63, 0.95, 40.36], [2.27, 4.04, 40.01], [0.53, 2.09, 38.78], [0.96, 17.4, 38.7], [-1.7, 17.82, 38.65], [2.22, 3.97, 37.37], [2.65, 1.11, 36.77], [-1.32, 17.25, 35.96], [2.71, 1.33, 35.14], [-0.11, 2.13, 34.85], [0.81, 18.27, 34.61]], "relaxed_positions_A": [[2.14, 1.24, 6.73], [-0.0, 2.47, 7.27], [0.0, 0.0, 9.05], [2.14, 1.24, 10.71], [0.0, 2.47, 11.55], [2.14, 1.23, 13.48], [0.0, 2.47, 14.34], [0.0, 0.0, 16.02], [2.14, 1.23, 17.7], [0.0, 2.47, 18.56], [2.14, 1.23, 20.49], [0.0, 2.47, 21.35], [0.0, 0.0, 23.03], [2.14, 1.23, 24.71], [0.0, 2.47, 25.57], [2.14, 1.23, 27.5], [0.0, 2.47, 28.34], [-2.12, 18.53, 30.04], [2.16, 1.28, 31.71], [0.04, 2.47, 32.4], [-0.0, 4.94, 6.73], [2.13, 6.18, 7.27], [2.14, 3.71, 9.05], [0.0, 4.94, 10.71], [2.14, 6.17, 11.55], [0.0, 4.94, 13.48], [2.14, 6.17, 14.34], [2.14, 3.7, 16.02], [0.0, 4.94, 17.7], [2.14, 6.17, 18.56], [0.0, 4.94, 20.49], [2.14, 6.17, 21.35], [2.14, 3.7, 23.03], [0.0, 4.94, 24.71], [2.14, 6.17, 25.57], [0.0, 4.94, 27.5], [2.14, 6.17, 28.35], [2.15, 3.72, 30.03], [0.02, 4.94, 31.84], [2.16, 6.18, 32.43], [2.14, 8.65, 6.73], [-0.0, 9.88, 7.27], [0.0, 7.41, 9.05], [2.14, 8.64, 10.71], [0.0, 9.88, 11.55], [2.14, 8.64, 13.48], [0.0, 9.88, 14.34], [0.0, 7.41, 16.02], [2.14, 8.64, 17.7], [0.0, 9.88, 18.56], [2.14, 8.64, 20.49], [0.0, 9.88, 21.35], [0.0, 7.41, 23.03], [2.14, 8.64, 24.71], [0.0, 9.88, 25.57], [2.14, 8.64, 27.5], [-0.0, 9.87, 28.34], [0.01, 7.38, 30.04], [2.13, 8.66, 31.8], [-0.01, 9.88, 32.29], [-0.0, 12.35, 6.73], [2.13, 13.58, 7.27], [2.14, 11.12, 9.05], [0.0, 12.35, 10.71], [2.14, 13.58, 11.55], [0.0, 12.35, 13.48], [2.14, 13.58, 14.34], [2.14, 11.11, 16.02], [0.0, 12.35, 17.7], [2.14, 13.58, 18.56], [0.0, 12.35, 20.49], [2.14, 13.58, 21.35], [2.14, 11.11, 23.03], [0.0, 12.35, 24.71], [2.14, 13.58, 25.57], [0.0, 12.35, 27.5], [2.14, 13.59, 28.35], [2.13, 11.12, 29.99], [-0.04, 12.33, 31.69], [2.11, 13.52, 32.41], [2.14, 16.05, 6.73], [-0.0, 17.29, 7.27], [0.0, 14.82, 9.05], [2.14, 16.05, 10.71], [0.0, 17.29, 11.55], [2.14, 16.05, 13.48], [0.0, 17.29, 14.34], [0.0, 14.82, 16.02], [2.14, 16.05, 17.7], [0.0, 17.29, 18.56], [2.14, 16.05, 20.49], [0.0, 17.29, 21.35], [0.0, 14.82, 23.03], [2.14, 16.05, 24.71], [0.0, 17.29, 25.57], [2.14, 16.05, 27.5], [0.01, 17.28, 28.37], [-0.0, 14.82, 30.07], [2.2, 16.05, 31.96], [0.07, 17.35, 32.41], [1.63, 12.6, 54.64], [-0.54, 11.23, 53.42], [1.44, 13.98, 53.74], [-1.31, 14.64, 53.61], [1.14, 13.38, 52.22], [0.82, 16.36, 51.87], [-0.92, 14.42, 50.6], [1.67, 11.22, 50.56], [-0.99, 11.61, 50.56], [0.8, 16.39, 49.24], [1.15, 13.3, 48.89], [-0.56, 11.34, 47.58], [1.31, 14.32, 47.58], [-1.34, 14.71, 47.58], [1.15, 13.3, 46.26], [0.8, 16.39, 45.91], [-0.92, 14.43, 44.59], [1.67, 11.23, 44.59], [-0.99, 11.62, 44.59], [0.8, 16.39, 43.28], [1.15, 13.3, 42.93], [-0.56, 11.34, 41.61], [1.31, 14.32, 41.61], [-1.34, 14.71, 41.61], [1.15, 13.3, 40.29], [0.8, 16.39, 39.94], [-0.92, 14.42, 38.72], [1.67, 11.23, 38.63], [-0.99, 11.61, 38.64], [0.78, 16.36, 37.34], [1.12, 13.38, 37.15], [-0.54, 11.27, 35.75], [1.49, 14.1, 35.7], [-1.21, 14.59, 35.89], [1.61, 12.78, 34.69], [2.34, 6.43, 54.64], [0.18, 5.06, 53.42], [2.16, 7.81, 53.74], [-0.6, 8.47, 53.61], [1.85, 7.2, 52.22], [1.54, 10.19, 51.87], [-0.2, 8.25, 50.6], [2.38, 5.04, 50.56], [-0.28, 5.44, 50.56], [1.51, 10.21, 49.24], [1.86, 7.13, 48.89], [0.15, 5.16, 47.58], [2.02, 8.15, 47.58], [-0.63, 8.53, 47.58], [1.86, 7.13, 46.26], [1.51, 10.21, 45.91], [-0.21, 8.25, 44.59], [2.38, 5.06, 44.59], [-0.27, 5.45, 44.59], [1.51, 10.21, 43.28], [1.86, 7.13, 42.93], [0.15, 5.16, 41.61], [2.02, 8.15, 41.61], [-0.63, 8.53, 41.61], [1.86, 7.13, 40.29], [1.51, 10.21, 39.94], [-0.22, 8.28, 38.64], [2.37, 5.03, 38.61], [-0.28, 5.42, 38.59], [1.52, 10.23, 37.3], [1.86, 7.31, 37.12], [0.15, 4.86, 35.64], [2.15, 7.84, 35.58], [-0.6, 8.47, 35.63], [2.31, 6.36, 34.79], [3.05, 0.25, 54.64], [-1.25, 17.4, 53.42], [2.87, 1.63, 53.74], [0.11, 2.3, 53.61], [2.56, 1.03, 52.22], [2.25, 4.01, 51.87], [0.51, 2.07, 50.6], [0.96, 17.39, 50.56], [-1.7, 17.79, 50.56], [2.22, 4.04, 49.24], [2.58, 0.95, 48.89], [-1.28, 17.51, 47.58], [2.73, 1.97, 47.58], [0.08, 2.36, 47.58], [2.58, 0.95, 46.26], [2.22, 4.04, 45.91], [0.5, 2.08, 44.59], [0.95, 17.41, 44.59], [-1.7, 17.79, 44.59], [2.22, 4.04, 43.28], [2.58, 0.95, 42.93], [-1.28, 17.51, 41.61], [2.73, 1.97, 41.61], [0.08, 2.36, 41.61], [2.58, 0.95, 40.29], [2.22, 4.04, 39.94], [0.47, 2.1, 38.59], [0.93, 17.4, 38.63], [-1.73, 17.81, 38.61], [2.23, 3.99, 37.32], [2.54, 1.09, 36.88], [-1.34, 17.22, 35.83], [2.72, 1.37, 35.25], [-0.06, 2.09, 35.11], [0.81, 18.33, 34.69]], "largest_force_eV_per_A": 0.051}, "notes_on_the_results": {"warnings": ["The joined cell has rearranged, moving an atom of O in KBrO₃ by 1.2 Å, and another search could end elsewhere."]}, "run_times": ["structure search with the learned potential PET-MAD and D3 (205 atoms): 683 s on 16 vCPUs (AMD EPYC).", "r²SCAN+rVV10 potentials and edges of a bulk crystal in our DFT code, 2 runs (5 atoms): 6 s each on 16 vCPUs (AMD EPYC).", "HSE06 band edges of a bulk crystal in our DFT code, 2 runs (5 atoms): 10 to 13 s each on 16 vCPUs (AMD EPYC).", "r²SCAN+rVV10 relaxation of a slab in our DFT code, 3 runs (100 to 205 atoms): 117 to 1,694 s each on 16 vCPUs (Intel Xeon).", "r²SCAN+rVV10 single point of a slab in our DFT code (205 atoms): 187 s on 60 vCPUs (Intel Xeon).", "r²SCAN+rVV10 single point of a slab in our DFT code, 2 runs (100 to 105 atoms): 117 to 160 s each on 16 vCPUs (Intel Xeon)."]}